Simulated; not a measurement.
{"series": "Ordered monolayers: R = 1H,1H,2H,2H-perfluorohexyl; bare RuAl(110); 3.19 molecules per nm²", "what_changes": "the head", "about": "These values are gathered from the members' own records, and the series may have further members that aren't given here. A pair of members is compared in the methods that have both. The methods disagree on it if two put it in opposite orders, each by more than any stated margin, and it's otherwise too close to tell if one is within that margin. Signs are counted likewise. A percentage is null where the mean size is within the margin. Agreement between methods doesn't show that they're right.", "quantities": [{"quantity": "the energy of the equation, per molecule, in eV", "methods_and_checks": ["Plane-wave PAW DFT in VASP 6.6.1, at 0 K with no vibrations. rev-vdW-DF2 relaxed the structures, and r²SCAN+rVV10, optB88-vdW and BEEF-vdW are single points on those. These calculations missed our marks against measured monolayers, as their changes of work function are off by 69 to 87%, mostly too negative, and their energies are unchecked. A second, harder search of 55 random layers found a packing over 0.1 eV lower for 3 of them, by up to 0.3 eV (16%). It moved their changes of work function, which depend strongly on the packing, by about 0.14 eV (12%) on average, and by up to 1.6 eV."], "members": [{"member": "R–COOH → RCOO* + ½ H₂", "rev-vdW-DF2": -1.7, "r²SCAN+rVV10": -1.84, "optB88-vdW": -2.01, "BEEF-vdW": -1.52}, {"member": "R–PO(OH)₂ → RPO₃H* + ½ H₂", "rev-vdW-DF2": -2.33, "r²SCAN+rVV10": -2.53, "optB88-vdW": -2.72, "BEEF-vdW": -2.04}, {"member": "R–SH → RS* + ½ H₂", "rev-vdW-DF2": -2.65, "r²SCAN+rVV10": -2.86, "optB88-vdW": -2.83, "BEEF-vdW": -2.34}], "agreement": {"margin": 0.1, "all methods": {"on_each_member's_sign": {"agree": 3, "disagree": 0}, "on_each_pair's_order": {"agree": 3, "disagree": 0}}, "r²SCAN+rVV10 against rev-vdW-DF2": {"on_each_member's_sign": {"agree": 3, "disagree": 0}, "on_each_pair's_order": {"agree": 3, "disagree": 0}, "mean_difference": -0.183, "mean_absolute_difference_as_percent_of_the_mean_size": 8.2, "mean_absolute_difference_in_changes_between_members_as_percent_of_their_mean_size": 7.4}, "optB88-vdW against rev-vdW-DF2": {"on_each_member's_sign": {"agree": 3, "disagree": 0}, "on_each_pair's_order": {"agree": 3, "disagree": 0}, "mean_difference": -0.293, "mean_absolute_difference_as_percent_of_the_mean_size": 13.2, "mean_absolute_difference_in_changes_between_members_as_percent_of_their_mean_size": 22.1}, "BEEF-vdW against rev-vdW-DF2": {"on_each_member's_sign": {"agree": 3, "disagree": 0}, "on_each_pair's_order": {"agree": 3, "disagree": 0}, "mean_difference": 0.26, "mean_absolute_difference_as_percent_of_the_mean_size": 11.7, "mean_absolute_difference_in_changes_between_members_as_percent_of_their_mean_size": 13.7}}}, {"quantity": "the change of work function, in eV", "methods_and_checks": ["Plane-wave PAW DFT in VASP 6.6.1, at 0 K with no vibrations. rev-vdW-DF2 relaxed the structures, and r²SCAN+rVV10, optB88-vdW and BEEF-vdW are single points on those. These calculations missed our marks against measured monolayers, as their changes of work function are off by 69 to 87%, mostly too negative, and their energies are unchecked. A second, harder search of 55 random layers found a packing over 0.1 eV lower for 3 of them, by up to 0.3 eV (16%). It moved their changes of work function, which depend strongly on the packing, by about 0.14 eV (12%) on average, and by up to 1.6 eV."], "members": [{"member": "R–COOH → RCOO* + ½ H₂", "rev-vdW-DF2": 0.82, "r²SCAN+rVV10": 0.83, "optB88-vdW": 0.88, "BEEF-vdW": 0.98}, {"member": "R–PO(OH)₂ → RPO₃H* + ½ H₂", "rev-vdW-DF2": -0.21, "r²SCAN+rVV10": -0.21, "optB88-vdW": -0.17, "BEEF-vdW": -0.08}, {"member": "R–SH → RS* + ½ H₂", "rev-vdW-DF2": 0.25, "r²SCAN+rVV10": 0.24, "optB88-vdW": 0.28, "BEEF-vdW": 0.36}], "agreement": {"margin": 0.3, "all methods": {"on_each_member's_sign": {"agree": 1, "disagree": 0, "too_close_to_tell": 2}, "on_each_pair's_order": {"agree": 3, "disagree": 0}}, "r²SCAN+rVV10 against rev-vdW-DF2": {"on_each_member's_sign": {"agree": 1, "disagree": 0, "too_close_to_tell": 2}, "on_each_pair's_order": {"agree": 3, "disagree": 0}, "mean_difference": 0.0, "mean_absolute_difference_as_percent_of_the_mean_size": 1.6, "mean_absolute_difference_in_changes_between_members_as_percent_of_their_mean_size": 1.9}, "optB88-vdW against rev-vdW-DF2": {"on_each_member's_sign": {"agree": 1, "disagree": 0, "too_close_to_tell": 2}, "on_each_pair's_order": {"agree": 3, "disagree": 0}, "mean_difference": 0.0433, "mean_absolute_difference_as_percent_of_the_mean_size": 10.2, "mean_absolute_difference_in_changes_between_members_as_percent_of_their_mean_size": 2.9}, "BEEF-vdW against rev-vdW-DF2": {"on_each_member's_sign": {"agree": 1, "disagree": 0, "too_close_to_tell": 2}, "on_each_pair's_order": {"agree": 3, "disagree": 0}, "mean_difference": 0.133, "mean_absolute_difference_as_percent_of_the_mean_size": 31.2, "mean_absolute_difference_in_changes_between_members_as_percent_of_their_mean_size": 4.9}}}]}